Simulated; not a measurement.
{"title": "Cl dissolved in Re, between its sites and at its vacancies", "series": ["Cl in elemental metals, at vacancies", "Cl in elemental metals, between the sites", "Light impurities in Re, at vacancies", "Light impurities in Re, between the sites"], "method": "Plane-wave PAW DFT in VASP 6.6.1, in a neutral periodic cell of the ideal crystal, of fixed size, with no spin–orbit coupling. The supercells have no spin, though PBEsol tested the guest's main structures for a moment. The learned potentials PET-OMat-S 1.0 and PET-MAD-S 1.6 proposed structures and shaped the optimiser's steps, and give none of the values. r²SCAN relaxed them with quicker settings: a coarse 2×2×2 k-mesh, a smearing of 0.2 eV, a cutoff of 400 eV, and softer PAW datasets, some with fewer semicore shells. Those also gave the guest's force constants, by central differences with the host held still. Its final energies are single points at 500 eV, with the recommended or harder datasets, on a 5×5×5 mesh in the coarse mesh's density (Harris's energy), extrapolated from a smearing of 0.1 eV to none. For those each structure was given any symmetry that it had within 0.1 Å, and stretched to those datasets' lattice, which was relaxed at 800 eV. r²SCAN+rVV10, PBEsol and RPBE gave single points at those structures on the coarse mesh, stretched to each one's own lattice (for r²SCAN+rVV10 only to first order, by the pressure), and take r²SCAN's correction for the mesh and its force constants. Each relaxed its own gases and elements.", "search": "Each potential relaxed the guest from starts all over the crystal and within 2.8 Å of each vacancy, and shook the lowest forms. r²SCAN screened the unlike low ones by single points, and relaxed the likeliest. A lower form can be missed, and the guest meets no other defect or guest. Twenty random cases were searched again, harder and from another seed but with the same potentials. They gave no lower interstitial, and one trap that was 0.04 eV lower. ", "definitions": "A solution energy is that of putting one guest atom in the crystal, in the lowest form found, and is positive where that costs energy. It's static unless it has the zero-point energies, of the guest and the gas alone. At a vacancy the guest may take the empty site or lie beside it, and the removed atom joins the host. A binding energy is that gained when an interstitial guest meets a vacancy that is already there. A solubility is the guests per host atom in equilibrium with 1 bar of each named gas, for an ideal gas and guests that don't meet. Above about −2 it only says how far the guest's activity must fall for the solution to be dilute, and any compound that the guest forms with the host would cap it. Values at a temperature count the guest's own harmonic vibrations and its equivalent places, but not the host's vibrations, expansion, melting or changes of phase, which can be worth a decade or two. A relaxation volume is the defect's swelling of the crystal at a fixed shape: the rise in the cell's pressure times its volume, over the bulk modulus for an even scaling of the perfect crystal. A free crystal's can differ much where the crystal is anisotropic or its atoms shift under pressure, and a small one even in sign. The strain energy is roughly what the even swelling would release, and hasn't been taken off.", "known_errors": "We found no sound measurement for this sort of guest and host, so these values are unchecked. In tests, a still finer mesh moved solution and binding energies by up to 0.07 eV (6%) in eight cases, harder datasets at 600 eV by up to 0.04 eV (1%) in six, and a self-consistent density moved five solution energies by up to 0.03 eV (1%). Seventeen metals' vacancies were within 3% of a second program's. The fine mesh's own correction can be 0.6 eV (20 to 60%), so the other methods, which borrow it, aren't wholly independent. The cell's size wasn't tested. Relaxation volumes come from the coarse mesh, and were up to 12% off for five interstitials, and probably about 20% for copper's vacancy, though one doubtful test gave 50%.", "doubts": ["Some of these results are doubtful; see the notes after them."], "host": {"name": "Re", "structure": "hexagonal close-packed", "space_group": "P6_3/mmc (194)", "r²SCAN lattice constants, Å": [2.765, 2.765, 4.474], "r²SCAN bulk modulus, under a uniform stretch with no relaxation, GPa": 389, "supercell": "96 sites, about 11 Å or more from their images"}, "forms": {"as an interstitial": {"solution energy, eV": {"from Cl₂ gas": {"static": {"r²SCAN": 6.22, "r²SCAN+rVV10": 6.15, "PBEsol": 6.14, "RPBE": 6.53}, "with zero-point energies": {"r²SCAN": 6.29, "r²SCAN+rVV10": 6.22, "PBEsol": 6.21, "RPBE": 6.61}}, "from HCl, leaving H₂": {"static": {"r²SCAN": 7.19, "r²SCAN+rVV10": 7.12, "PBEsol": 7.08, "RPBE": 7.44}, "with zero-point energies": {"r²SCAN": 7.24, "r²SCAN+rVV10": 7.16, "PBEsol": 7.12, "RPBE": 7.48}}}, "agreement": "r²SCAN, r²SCAN+rVV10, PBEsol and RPBE put the static solution energy from Cl₂ gas from 6.14 to 6.53 eV, a spread of 6% of r²SCAN's value.", "log₁₀ of the solubility in this form": {"under Cl₂": {"100 °C": {"r²SCAN": -89.7, "r²SCAN+rVV10": -88.7, "PBEsol": -88.6, "RPBE": -93.9}, "400 °C": {"r²SCAN": -51.9, "r²SCAN+rVV10": -51.4, "PBEsol": -51.3, "RPBE": -54.3}, "800 °C": {"r²SCAN": -34.4, "r²SCAN+rVV10": -34.1, "PBEsol": -34.0, "RPBE": -35.9}}, "under HCl and H₂": {"100 °C": {"r²SCAN": -103.0, "r²SCAN+rVV10": -101.9, "PBEsol": -101.4, "RPBE": -106.3}, "400 °C": {"r²SCAN": -59.5, "r²SCAN+rVV10": -58.9, "PBEsol": -58.6, "RPBE": -61.4}, "800 °C": {"r²SCAN": -39.3, "r²SCAN+rVV10": -38.9, "PBEsol": -38.7, "RPBE": -40.5}}}, "r²SCAN's lowest form": {"form": "The guest lies 1.54 Å from the nearest site, which is one of Re.", "guest's nearest atoms' distances, Å": {"Re": [2.15, 2.16, 2.16, 2.16]}, "guest's Bader charge, e": -0.73, "guest's Bader volume, Å³": 11.7, "quanta of the guest's vibrations, meV": [57, 57, 67], "relaxation volume, Å³": 20.5, "strain energy of the fixed cell, eV": 0.36, "atoms around the guest (x y z from it, Å)": "Re 0.00 0.00 -2.15; Re 1.67 -0.96 0.97; Re -1.67 -0.96 0.97; Re 0.00 1.93 0.97; Re 0.00 0.00 3.02; Re 2.77 -0.02 -1.54; Re -2.77 -0.02 -1.54; Re -1.37 2.41 -1.54; Re 1.37 2.41 -1.54; Re 1.40 -2.39 -1.54; Re -1.40 -2.39 -1.54; Re 2.79 1.61 0.66; Re -2.79 1.61 0.66; Re 0.00 -3.22 0.66"}}, "at a vacancy": {"lone vacancy's formation energy, eV": {"r²SCAN": 3.2, "r²SCAN+rVV10": 3.37, "PBEsol": 3.47, "RPBE": 3.1}, "solution energy, with the making of the vacancy, eV": {"from Cl₂ gas": {"static": {"r²SCAN": 4.09, "r²SCAN+rVV10": 3.98, "PBEsol": 3.89, "RPBE": 4.39}, "with zero-point energies": {"r²SCAN": 4.11, "r²SCAN+rVV10": 4.0, "PBEsol": 3.91, "RPBE": 4.41}}, "from HCl, leaving H₂": {"static": {"r²SCAN": 5.06, "r²SCAN+rVV10": 4.95, "PBEsol": 4.83, "RPBE": 5.3}, "with zero-point energies": {"r²SCAN": 5.05, "r²SCAN+rVV10": 4.93, "PBEsol": 4.82, "RPBE": 5.29}}}, "binding energy, eV": {"static": {"r²SCAN": 5.33, "r²SCAN+rVV10": 5.54, "PBEsol": 5.72, "RPBE": 5.24}, "with zero-point energies": {"r²SCAN": 5.38, "r²SCAN+rVV10": 5.6, "PBEsol": 5.77, "RPBE": 5.3}}, "agreement": "r²SCAN, r²SCAN+rVV10, PBEsol and RPBE put the static binding energy from 5.24 to 5.72 eV, a spread of 9% of r²SCAN's value.", "log₁₀ of the vacancies per host atom that would trap half of the guests": {"100 °C": {"r²SCAN": -73.3, "r²SCAN+rVV10": -76.2, "PBEsol": -78.6, "RPBE": -72.1}, "400 °C": {"r²SCAN": -41.1, "r²SCAN+rVV10": -42.7, "PBEsol": -44.1, "RPBE": -40.5}, "800 °C": {"r²SCAN": -26.2, "r²SCAN+rVV10": -27.2, "PBEsol": -28.1, "RPBE": -25.8}}, "log₁₀ of the solubility in this form, with vacancies in equilibrium": {"under Cl₂": {"100 °C": {"r²SCAN": -59.5, "r²SCAN+rVV10": -58.1, "PBEsol": -56.9, "RPBE": -63.6}, "400 °C": {"r²SCAN": -34.7, "r²SCAN+rVV10": -33.9, "PBEsol": -33.3, "RPBE": -37.0}, "800 °C": {"r²SCAN": -23.2, "r²SCAN+rVV10": -22.7, "PBEsol": -22.3, "RPBE": -24.6}}, "under HCl and H₂": {"100 °C": {"r²SCAN": -72.8, "r²SCAN+rVV10": -71.3, "PBEsol": -69.7, "RPBE": -76.0}, "400 °C": {"r²SCAN": -42.3, "r²SCAN+rVV10": -41.4, "PBEsol": -40.6, "RPBE": -44.1}, "800 °C": {"r²SCAN": -28.1, "r²SCAN+rVV10": -27.5, "PBEsol": -27.0, "RPBE": -29.2}}}, "in r²SCAN": {"form": "The guest is on a site of Re, 0.66 Å from its centre.", "guest's nearest atoms' distances, Å": {"Re": [2.37, 2.37, 2.37, 2.9, 2.9, 2.9, 2.9, 2.9, 2.9]}, "guest's Bader charge, e": -0.6, "guest's Bader volume, Å³": 13.9, "quanta of the guest's vibrations, meV": [22, 22, 30], "relaxation volume, Å³": 3.5, "strain energy of the fixed cell, eV": 0.01, "atoms around the guest (x y z from it, Å)": "Re 1.46 -0.84 -1.66; Re -1.46 -0.84 -1.66; Re 0.00 1.68 -1.66; Re 2.82 -0.03 0.68; Re -2.82 -0.03 0.68; Re -1.39 2.46 0.68; Re 1.39 2.46 0.68; Re 1.43 -2.43 0.68; Re -1.43 -2.43 0.68; Re 1.36 -0.78 2.91; Re -1.36 -0.78 2.91; Re 0.00 1.57 2.91"}}}, "notes_on_the_results": {"doubts": ["The fixed cell holds 0.36 eV of strain with the lowest interstitial, and in a larger one its energy would probably be lower by half of that or more."]}, "run_times": ["a perfect crystal, relaxed in r²SCAN in VASP, 3 runs (2 atoms): 370 to 616 s each on 32 vCPUs (AMD EPYC).", "a perfect crystal, relaxed in PBEsol in VASP, 2 runs (2 atoms): 94 to 211 s each on 32 vCPUs (AMD EPYC, Intel Xeon).", "a perfect crystal, relaxed in RPBE in VASP, 2 runs (2 atoms): 119 to 261 s each on 32 vCPUs (AMD EPYC).", "a perfect crystal, relaxed in r²SCAN+rVV10 in VASP, 2 runs (2 atoms): 210 to 785 s each on 32 vCPUs (AMD EPYC).", "a reference gas, relaxed in r²SCAN in VASP, with its vibrations, 3 runs (2 atoms): 197 to 272 s each on 16 vCPUs (AMD EPYC).", "a reference gas, relaxed in PBEsol in VASP, with its vibrations, 3 runs (2 atoms): 118 to 195 s each on 16 vCPUs (AMD EPYC).", "a reference gas, relaxed in RPBE in VASP, with its vibrations, 3 runs (2 atoms): 90 to 118 s each on 16 vCPUs (AMD EPYC).", "a reference gas, relaxed in r²SCAN+rVV10 in VASP, with its vibrations, 3 runs (2 atoms): 550 to 918 s each on 16 vCPUs (AMD EPYC).", "single points in r²SCAN and r²SCAN+rVV10 in VASP, with Bader charges by critic2, and r²SCAN's levels on the fine mesh, 7 runs (95 to 97 atoms): 4,571 to 15,422 s each on 32 vCPUs (AMD EPYC, Intel Xeon).", "a PBEsol single point in VASP, on the coarse mesh, 7 runs (95 to 97 atoms): 847 to 1,444 s each on 16 vCPUs (AMD EPYC, Intel Xeon).", "a RPBE single point in VASP, on the coarse mesh, 7 runs (95 to 97 atoms): 978 to 1,549 s each on 16 vCPUs (AMD EPYC, Intel Xeon).", "a search for forms and paths with the learned potential PET-OMat-S 1.0, which only proposes structures (97 atoms): 440 s on 8 vCPUs (AMD EPYC).", "a search for forms and paths with the learned potential PET-MAD-S 1.6, which only proposes structures (97 atoms): 859 s on 8 vCPUs (AMD EPYC).", "the choice of the next runs, with any further paths from the learned potential PET-OMat-S 1.0, 7 runs: 2 to 51 s each on 4 vCPUs (AMD EPYC, Intel Xeon).", "a r²SCAN single point in VASP, to screen a proposed structure, 19 runs (96 to 97 atoms): 2,045 to 5,752 s each on 16 vCPUs (AMD EPYC, Intel Xeon).", "a r²SCAN relaxation in VASP, with the guest's force constants, 4 runs (96 to 97 atoms): 3,574 to 17,855 s each on 32 vCPUs (AMD EPYC, Intel Xeon).", "a r²SCAN search for a saddle in VASP, with the guest's force constants and a descent to its ends, 4 runs (97 atoms): 5,220 to 26,116 s each on 32 vCPUs (AMD EPYC, Intel Xeon).", "a r²SCAN search for a saddle in VASP, from an elastic band, with the guest's force constants and a descent to its ends (97 atoms): 43,444 s on 32 vCPUs (Intel Xeon).", "PBEsol single points in VASP, with and without spin, 3 runs (96 to 97 atoms): 3,353 to 6,232 s each on 16 vCPUs (AMD EPYC, Intel Xeon).", "a search for single sites' forms with the learned potential PET-MAD-S 1.6, which only proposes structures (95 atoms): 303 s on 4 vCPUs (AMD EPYC).", "a search for single sites' forms with the learned potential PET-OMat-S 1.0, which only proposes structures (95 atoms): 158 s on 4 vCPUs (AMD EPYC).", "a r²SCAN relaxation in VASP (95 atoms): 2,554 s on 32 vCPUs (Intel Xeon).", "a search for the guest's forms at a vacancy with the learned potential PET-OMat-S 1.0, which only proposes structures (96 atoms): 196 s on 8 vCPUs (AMD EPYC).", "a search for the guest's forms at a vacancy with the learned potential PET-MAD-S 1.6, which only proposes structures (96 atoms): 338 s on 8 vCPUs (AMD EPYC)."]}